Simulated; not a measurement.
{"formula": "LuAcS3", "space_group": "Cmcm", "property": "band gap", "method": {"name": "HSE06, without phonons or spin–orbit coupling, but for the values that name the coupling", "program": "dft", "known_error": "In our tests on 150 semiconductors to which it gave 1 to 4 eV, HSE06 missed the measured gap by 0.3 eV on average, and was up to about 1 eV too narrow in ionic ones."}, "notes": ["HSE06's band edges were sought on its k-mesh, at points where the ground state's bands lie at or near their edges, and where its own levels pointed to a narrower gap. So a place that symmetry doesn't fix is usually taken from those bands, and is only rough.", "The change that spin–orbit coupling makes to the gap is from HSE06 made self-consistent with it.", "Coordinates of k are in the reciprocal axes of the conventional cell."], "caution": "The crystal's structure or ground state is in some doubt; see the notes after the results.", "structure": {"cell": {"a": 4.004, "b": 12.779, "c": 9.692}, "sites": [["Lu", "4a", 0, 0, 0], ["Ac", "4c", 0, 0.255, 0.25], ["S", "4c", 0, 0.9244, 0.25], ["S", "8f", 0, 0.3624, 0.5572]], "relaxed_in": "r²SCAN", "starting_structure": "a guess, made by putting other elements into another crystal's structure, and relaxing or resizing it with learned potentials"}, "values": {"band_gap_eV": 1.75, "gap_type": "indirect", "valence_top_at": "Γ", "conduction_bottom_at": "zone-boundary point k = (0, 1, 0)", "least_direct_gap_eV": 2.27, "least_direct_gap_at": "near k = (0, 0.78, 0)", "band_gap_with_spin_orbit_eV": 1.73, "least_direct_gap_with_spin_orbit_eV": 2.26}, "ground_state": {"method": "r²SCAN", "program": "dft", "energy_above_hull_meV_per_atom": 16, "band_gap_eV": 1.27, "band_gap_with_spin_orbit_eV": 1.25, "magnetic_order": "none"}, "notes_on_the_results": {"notes": ["The remaining notes are on the crystal's structure and ground state.", "The crystal lies 16 meV per atom above another structure of this formula, one built by analogy with a form of LaLuS₃, in space group Pnma."]}, "run_times": {"this_property": ["HSE06 single point with band energies (10 atoms, 81 k-points, bands at 4 k-points): 29 s on 32 vCPUs (Intel Xeon).", "HSE06 single point with band energies (10 atoms, 20 k-points, bands at 1 k-point): 11 s on 16 vCPUs (Intel Xeon).", "HSE06+SOC single point with band energies (10 atoms, 20 k-points, bands at 1 k-point): 7.9 min on 32 vCPUs (Intel Xeon).", "Together these used 4.5 vCPU-hours."]}}